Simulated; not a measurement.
{"series": "Slip in wurtzite InP", "what_changes": "the fault or slip", "about": "These values are gathered from the members' own records, and the series may have further members that aren't given here. A pair of members is compared in the methods that have both. The methods disagree on it if two put it in opposite orders, each by more than any stated margin, and it's otherwise too close to tell if one is within that margin. Signs are counted likewise. A percentage is null where the mean size is within the margin. Agreement between methods doesn't show that they're right.", "quantities": [{"quantity": "the highest energy on the straight path, in mJ/m²", "methods_and_checks": ["r²SCAN relaxed a member in the DFT code, with plane waves and PAW, and any other functional is a single point on that structure, scaled to its own volume but for HSE06 and TASK. The energy of slip hasn't been checked against measurements."], "members": [{"member": "slip by 1/3[-1 -1 2 3] on (1 1 -2 2)", "r2SCAN": 1602.0, "HSE06": 1617.0, "PBEsol": 1546.0, "LDA": 1635.0}, {"member": "slip by 1/3[-1 2 -1 0] on (1 0 -1 0)", "r2SCAN": 1016.0, "HSE06": 1063.0, "PBEsol": 913.0, "LDA": 950.0}, {"member": "slip by 1/3[-1 2 -1 0] on (1 0 -1 0), between its closer planes", "r2SCAN": 1640.0, "HSE06": 1646.0, "PBEsol": 1636.0, "LDA": 1721.0}, {"member": "slip by 1/3[1 -1 0 0] on (0 0 0 1), in the glide set", "r2SCAN": 1096.0, "HSE06": 1106.0, "PBEsol": 1096.0, "LDA": 1154.0}, {"member": "slip by 1/3[2 -1 -1 0] on (0 0 0 1), in the shuffle set", "r2SCAN": 1020.0, "HSE06": 1068.0, "PBEsol": 910.0, "LDA": 946.0}, {"member": "slip by [0 0 0 1] on (1 0 -1 0)", "note": "In HSE06 the DFT code warned of excitonic_instability. That is a numerical caution on a cell with little or no gap, and not a finding. The straight path has a cusp or a jump between two of its points, so its true top may lie between them.", "r2SCAN": 1498.0, "HSE06": 1577.0, "PBEsol": 1355.0, "LDA": 1390.0}], "agreement": {"margin": 5.0, "all methods": {"on_each_member's_sign": {"agree": 6, "disagree": 0}, "on_each_pair's_order": {"agree": 14, "disagree": 0, "too_close_to_tell": 1}}, "HSE06 against r2SCAN": {"on_each_member's_sign": {"agree": 6, "disagree": 0}, "on_each_pair's_order": {"agree": 14, "disagree": 0, "too_close_to_tell": 1}, "mean_difference": 34.2, "mean_absolute_difference_as_percent_of_the_mean_size": 2.6, "mean_absolute_difference_in_changes_between_members_as_percent_of_their_mean_size": 9.7}, "PBEsol against r2SCAN": {"on_each_member's_sign": {"agree": 6, "disagree": 0}, "on_each_pair's_order": {"agree": 14, "disagree": 0, "too_close_to_tell": 1}, "mean_difference": -69.3, "mean_absolute_difference_as_percent_of_the_mean_size": 5.3, "mean_absolute_difference_in_changes_between_members_as_percent_of_their_mean_size": 20.5}, "LDA against r2SCAN": {"on_each_member's_sign": {"agree": 6, "disagree": 0}, "on_each_pair's_order": {"agree": 14, "disagree": 0, "too_close_to_tell": 1}, "mean_difference": -12.7, "mean_absolute_difference_as_percent_of_the_mean_size": 5.3, "mean_absolute_difference_in_changes_between_members_as_percent_of_their_mean_size": 27.3}}}, {"quantity": "the highest energy on the path that relaxes sideways, in mJ/m²", "methods_and_checks": ["r²SCAN relaxed a member in the DFT code, with plane waves and PAW, and any other functional is a single point on that structure, scaled to its own volume but for HSE06 and TASK. The energy of slip hasn't been checked against measurements."], "members": [{"member": "slip by 1/3[-1 -1 2 3] on (1 1 -2 2)", "r2SCAN": 1501.0, "HSE06": 1510.0, "PBEsol": 1455.0, "LDA": 1547.0}, {"member": "slip by 1/3[-1 2 -1 0] on (1 0 -1 0)", "r2SCAN": 961.0, "HSE06": 993.0, "PBEsol": 882.0, "LDA": 928.0}, {"member": "slip by 1/3[-1 2 -1 0] on (1 0 -1 0), between its closer planes", "r2SCAN": 1490.0, "HSE06": 1483.0, "PBEsol": 1502.0, "LDA": 1588.0}, {"member": "slip by 1/3[2 -1 -1 0] on (0 0 0 1), in the shuffle set", "r2SCAN": 938.0, "HSE06": 987.0, "PBEsol": 831.0, "LDA": 861.0}], "agreement": {"margin": 5.0, "all methods": {"on_each_member's_sign": {"agree": 4, "disagree": 0}, "on_each_pair's_order": {"agree": 5, "disagree": 1}}, "HSE06 against r2SCAN": {"on_each_member's_sign": {"agree": 4, "disagree": 0}, "on_each_pair's_order": {"agree": 6, "disagree": 0}, "mean_difference": 20.8, "mean_absolute_difference_as_percent_of_the_mean_size": 2.0, "mean_absolute_difference_in_changes_between_members_as_percent_of_their_mean_size": 8.6}, "PBEsol against r2SCAN": {"on_each_member's_sign": {"agree": 4, "disagree": 0}, "on_each_pair's_order": {"agree": 5, "disagree": 1}, "mean_difference": -55.0, "mean_absolute_difference_as_percent_of_the_mean_size": 5.0, "mean_absolute_difference_in_changes_between_members_as_percent_of_their_mean_size": 17.6}, "LDA against r2SCAN": {"on_each_member's_sign": {"agree": 4, "disagree": 0}, "on_each_pair's_order": {"agree": 5, "disagree": 1}, "mean_difference": 8.5, "mean_absolute_difference_as_percent_of_the_mean_size": 5.2, "mean_absolute_difference_in_changes_between_members_as_percent_of_their_mean_size": 27.2}}}]}